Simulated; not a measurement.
{"formula": "Hf3Ru4Sb", "space_group": "R-3m", "property": "plasma frequency and Fermi velocity", "method": {"name": "r²SCAN", "program": "The DFT code and BoltzTraP2 26.3.1", "known_error": "In our tests on 28 metals, its plasma frequencies missed the measured ones by 13% in the median and were mostly too high, most of all in the magnets Fe and FeSn, at 1.7 and 2.6 times the measured."}, "notes": ["BoltzTraP2 interpolated the bands from 169 irreducible k-points. The sums over the Fermi surface are at 300 K, without spin–orbit coupling. The plasma frequency is Drude's, unscreened. All electrons are taken to have one mean free path λ, which isn't calculated. Correlations that make electrons heavier are left out.", "These are the figures of the magnetic order that is given, and can change much with that order.", "The remaining notes are on the crystal's structure and ground state.", "The magnetic orders were compared without spin–orbit coupling, which is strong on Ru, and can change which is lowest."], "caution": "The crystal's structure or ground state is in some doubt; see the notes after the results.", "structure": {"cell": {"a": 4.548, "c": 22.47}, "sites": [["Hf", "3a", 0, 0, 0], ["Hf", "6c", 0, 0, 0.2487], ["Ru", "6c", 0, 0, 0.1225], ["Ru", "6c", 0, 0, 0.3737], ["Sb", "3b", 0, 0, 0.5]], "relaxed_in": "r²SCAN", "starting_structure": "a guess, made by putting other elements into another crystal's structure, and relaxing or resizing it with learned potentials"}, "values": {"plasma_frequency_eV": 2.13, "rms_fermi_velocity_1e5_m_per_s": 2.5, "resistivity_times_mean_free_path_1e-16_ohm_m2": 30.4, "lowest_plasma_frequency_eV": 2.08, "highest_plasma_frequency_eV": 2.23, "resistivity_times_mean_free_path_along_best_axis_1e-16_ohm_m2": 25.5, "resistivity_times_mean_free_path_along_worst_axis_1e-16_ohm_m2": 33.6, "spin_polarisation_of_current_percent": 70}, "ground_state": {"method": "r²SCAN", "program": "dft", "energy_above_hull_meV_per_atom": 37, "magnetic_order": "ferromagnetic"}, "notes_on_the_results": {"notes": ["The plasma frequency is 2.08 eV in the ab plane and 2.23 along c, with a root mean square of 2.13.", "The resistivity times λ is 33.6 × 10⁻¹⁶ Ω m² in the ab plane and 25.5 along c, with a harmonic mean of 30.4.", "The mean plasma frequency is 1.96 eV for the majority spin and 0.82 eV for the minority spin, which add in squares. In these sums the two spins have 0.44 and 0.02 states per eV and atom, with root-mean-square velocities of 2.37 and 4.23 × 10⁵ m/s. With one relaxation time, the current's spin polarisation is 70%, in favour of the majority spin.", "The remaining notes are on the crystal's structure and ground state.", "DFT often gives a metal weak moments that the real one lacks, so this one's may not be real."]}, "run_times": {"this_property": ["r²SCAN single point with band energies, 3 runs (8 atoms, 864 k-points, spin-polarised): from 18 s (bands at 58 k-points) to 44 s (bands at 320 k-points) on 16 vCPUs (AMD EPYC), summing to 82 s.", "BoltzTraP2, band interpolation and Boltzmann transport, 2 runs (8 atoms): 4 s (5 bands, 58 irreducible k-points) and 5 s (6 bands, 169 irreducible k-points) on 4 vCPUs (AMD EPYC).", "Together these used 22 vCPU-minutes."]}}